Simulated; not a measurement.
{"property": "local vibrational modes of a defect", "host": "β-Si₃N₄", "formula": "Si3N4", "defect": "an interstitial O paired with an interstitial O", "symbol": "O_i–O_i", "charge": "-1", "space_group_of_the_host": "P6_3/m", "series": ["Local modes of an interstitial O paired with another defect, in β-Si₃N₄", "Local modes of O_i–O_i in β-Si₃N₄, by charge", "Local modes of O_i–O_i(-1) across hosts"], "method": "Every value is calculated by DFT, and not measured, in the plane-wave PAW program VASP 6.6.1, and is in the meta-GGA r²SCAN unless it's under another method's name. The cell has 84 sites, on the lattice of r²SCAN in our DFT code, with one mean-value k-point, a cutoff of 500 eV and the PAW files N_GW_new, O_GW_new and Si. Its charge has a uniform background, and its forces no correction for that. Each run began with a rough one in PBEsol, from neutral atoms, whose mismatch in charge can set off a BRMIX warning there. The form and spin that it starts from were the lowest at this charge in HSE06, in a search of many sites, shapes and spins in our DFT code, on an earlier build, in which this charge is stable for some Fermi levels. That leaves out states whose carrier spreads into the host's bands. Such a search misses a lower form in about 4% of cases. r²SCAN relaxed that start, and moved each light atom (O#3, O#2 and N#1) by ±0.02 Å along three axes. The other force constants began as the perfect supercell's in r²SCAN, with guessed springs for new bonds. Those that a local mode needs were then calculated, by further moves along it, until at least 95% of it lay along calculated moves. That analysis is by our own code. To compare methods, the screened hybrid HSE06 and the GGAs PBEsol and RPBE were each set to relax the defect in that cell, and to move it there along the highest of those modes, up to three (only the highest of a degenerate set), allowing for a small change in their shape. All keep that one lattice. Each method's own would change its values. There is no dispersion term, spin–orbit coupling, temperature or zero-point expansion of the lattice.", "lab_check": "For modes of heavier atoms, r²SCAN passed a check against 45 measured lines in semiconductors, with none in an oxide. It found no mode for one. Its harmonic values of the rest were 2.0% off on average and 9% at worst, and its changes between defects in one host were 8% off, with the right sign in 269 of the 270 that were over 3%. HSE06 was about 2% off, and PBEsol and RPBE 3 to 4% too low. Over both H and heavier atoms, 45 isotope shifts were 4.6% off. Most of the measured lines were read in abstracts, reviews and tables, and no mode in a gap of the host's bands was among them.", "known_error": "In 95 defects in oxides, nitrides and other crystals with wide gaps, a cell of about twice this size changed local modes by 0.5% on average and 2.6% at most, but for one that relaxed otherwise. A 2×2×2 k-mesh changed those of about 120 defects by 0.2% on average and 3% at most. Harder PAW files at 950 eV changed 115 defects' modes by 0.5% on average and 7% at most. Moving every atom changed three defects' by at most 0.2%. A mode near a band's edge can count as local in one cell and not in another, and one can be missed if it's weakly localised, above all in a gap, or if it lies mostly on a displaced neighbour. Under 1,000 cm⁻¹ HSE06's values, which come from its forces, are now and then rough. ", "definitions": "A local mode here lies outside the perfect crystal's phonon bands (over 1% above their top, or in a gap and 2.5% clear of them), and has at least 30% of its kinetic energy on the light atoms and their neighbours. The defect's other atoms may have modes of their own, which are given apart, and only where they were calculated and lie over 2% above the bands. The point group is that of the atoms within about 3 Å of the defect, to 0.05 Å. Modes that it makes degenerate are given as one, at their mean, since the cell's shape and its k-points can split them, and can lower the point group too. Wavenumbers are harmonic unless they're called anharmonic, and are for each element's commonest isotope. Whether a mode shows in infrared absorption or Raman scattering isn't calculated. A light atom's force constants and own wavenumbers are with every other atom held, along its three principal axes, and aren't lines of a spectrum. Its quartiles are those of the wavenumbers among which its kinetic energy along that axis is shared once all atoms move. Inside the host's bands these are rough, since they rest mostly on the perfect crystal's force constants, and are no sharp lines. A small v is a vacancy.", "structure_in_r²SCAN": {"shape": "One N lies between the sites, with 1 N at 1.37 Å and 2 Si at 1.71 to 2.13 Å. One O lies 0.98 Å from a 3-fold site of N, with 2 Si at 1.64 to 1.68 Å. One O lies between the sites, with 2 Si at 1.59 to 1.81 Å. Of the host's other atoms, these have drawn apart: Si–N from 1.73 to 2.71 Å.", "point_group": "C1", "atoms_Å": {"N#1": "0.000 0.000 0.000", "O#2": "1.593 0.835 1.321", "O#3": "0.548 2.575 0.167", "N#4": "-0.087 -1.222 -0.617", "Si#5": "0.056 1.469 -0.867", "Si#6": "0.153 0.542 2.053", "Si#7": "2.255 2.230 0.656"}, "largest_force_left_eV/Å": 0.002}, "electrons_in_r²SCAN": {"net_spin_μB": 1, "moments_in_the_atoms'_spheres_μB": {"N#1": 0.55, "O#2": 0.09, "N#4": 0.06}, "least_gap_within_one_spin_at_the_k_point_eV": 1.87, "energies_of_other_net_spins_above_it_unrelaxed_eV": {"3 μB": 5.02}}, "top_of_the_host's_phonon_bands_in_r²SCAN": "1121 cm⁻¹, from the force constants of a perfect cell of 168 sites. Those lack the long-range field of the longest longitudinal optical waves, which may lie higher, or in a gap. Without that field a gap among the optical bands can also close, and a mode in it then isn't listed.", "local_modes": [{"r²SCAN_wavenumber_cm⁻¹": 1240, "degeneracy": 1, "lies": "11% above the host's phonon bands", "motion": "It mainly stretches N#4–N#1.", "shares_of_its_kinetic_energy": {"N#1": 0.56, "N#4": 0.38, "Si#5": 0.04}, "moves_for_a_longest_of_1": {"N#1": "0.05 0.99 0.10", "N#4": "-0.04 -0.77 -0.30", "Si#5": "-0.02 -0.13 0.11"}, "changes_of_bonds_with_those_moves": {"N#1–N#4": 1.76, "N#1–Si#5": -0.98, "N#1–Si#6": -0.36}, "direction_of_N#1's_move": "84° from the c axis", "isotopes_in_r²SCAN": [{"change": "¹⁵N in place of ¹⁴N at N#1", "wavenumber_cm⁻¹": 1217, "shift_cm⁻¹": -23.1}, {"change": "¹⁵N in place of ¹⁴N at N#4", "wavenumber_cm⁻¹": 1224, "shift_cm⁻¹": -15.5}], "by_method_cm⁻¹": {"r²SCAN": 1240, "HSE06": 1289, "PBEsol": 1247, "RPBE": 1224}, "methods'_range_as_%_of_their_mean": 5.2}], "light_atoms_in_r²SCAN": [{"atom": "O#3", "neighbours_Å": {"Si#5": 1.592, "Si#7": 1.809}, "angle_between_them_°": 110, "principal_axes": [{"axis": "-0.45 -0.66 -0.60", "force_constant_eV/Å²": 40.8, "own_wavenumber_cm⁻¹": 833, "quartiles_cm⁻¹": [440, 970, 990]}, {"axis": "-0.81 0.59 -0.05", "force_constant_eV/Å²": 15.3, "own_wavenumber_cm⁻¹": 511, "quartiles_cm⁻¹": [300, 510, 600]}, {"axis": "-0.39 -0.46 0.80", "force_constant_eV/Å²": 11.6, "own_wavenumber_cm⁻¹": 444, "quartiles_cm⁻¹": [240, 360, 560]}]}, {"atom": "O#2", "neighbours_Å": {"Si#6": 1.641, "Si#7": 1.681}, "angle_between_them_°": 132, "principal_axes": [{"axis": "-0.73 -0.53 0.44", "force_constant_eV/Å²": 46.1, "own_wavenumber_cm⁻¹": 885, "quartiles_cm⁻¹": [710, 930, 1060]}, {"axis": "-0.67 0.69 -0.28", "force_constant_eV/Å²": 19.0, "own_wavenumber_cm⁻¹": 569, "quartiles_cm⁻¹": [310, 600, 710]}, {"axis": "0.15 0.50 0.85", "force_constant_eV/Å²": 10.9, "own_wavenumber_cm⁻¹": 430, "quartiles_cm⁻¹": [280, 380, 500]}]}, {"atom": "N#1", "neighbours_Å": {"N#4": 1.371, "Si#5": 1.707, "Si#6": 2.128}, "principal_axes": [{"axis": "-0.04 -1.00 0.04", "force_constant_eV/Å²": 53.4, "own_wavenumber_cm⁻¹": 1018, "quartiles_cm⁻¹": [690, 1240, 1240]}, {"axis": "0.11 0.03 0.99", "force_constant_eV/Å²": 21.0, "own_wavenumber_cm⁻¹": 639, "quartiles_cm⁻¹": [350, 600, 840]}, {"axis": "0.99 -0.04 -0.11", "force_constant_eV/Å²": 10.0, "own_wavenumber_cm⁻¹": 442, "quartiles_cm⁻¹": [320, 470, 500]}]}], "bonds_by_method_Å": {"O#3–Si#5": {"r²SCAN": 1.592, "HSE06": 1.589, "PBEsol": 1.605, "RPBE": 1.608}, "mean from O#2 to Si#6 and Si#7": {"r²SCAN": 1.661, "HSE06": 1.66, "PBEsol": 1.681, "RPBE": 1.681}, "N#1–N#4": {"r²SCAN": 1.371, "HSE06": 1.358, "PBEsol": 1.361, "RPBE": 1.373}}, "host_crystal": {"primitive_cell_Å": ["0.0000 0.0000 -2.9061", "3.8027 -6.5865 0.0000", "-7.6055 0.0000 0.0000"], "supercell_matrices": {"84 sites": [[2, 1, 0], [2, -1, -1], [-2, 0, -1]]}}, "run_times": ["r²SCAN relaxation, force constants and local modes, in VASP, in the small cell (86 atoms): 4,531 s on 16 vCPUs (AMD EPYC).", "HSE06 relaxation and displacements, in VASP, in the small cell (86 atoms): 1,052 s on 32 vCPUs (AMD EPYC).", "PBEsol relaxation and displacements, in VASP, in the small cell (86 atoms): 507 s on 16 vCPUs (AMD EPYC).", "RPBE relaxation and displacements, in VASP, in the small cell (86 atoms): 873 s on 16 vCPUs (AMD EPYC).", "r²SCAN single point at another spin, in VASP, in the small cell (86 atoms): 125 s on 16 vCPUs (AMD EPYC)."]}